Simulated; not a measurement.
{"material": "P6₃/mmc Cr₂AlC(0001) on R-3m SrZrN₂(10-14)", "family": "metals on semiconductors and insulators", "design": {"substrate": "SrZrN2", "film": "Cr2AlC", "fit": 1}, "method": "One abrupt interface between two stoichiometric slabs in vacuum, at 0 K, with the film strained to the substrate. Indices are on the axes of each space group's standard setting. Each crystal was relaxed beforehand in r²SCAN+rVV10 in VASP. The learned potential PET-MAD ranked its faces and endings, and with D3 chose the arrangement, and but for magnetic metals and some other magnets set the film's thinning and inner displacements and each slab's far face, which DFT holds as they are. r²SCAN+rVV10 in our DFT code (PAW, 480 eV, dipole correction) relaxed up to 6 Å on each side of the interface, and the same atoms of each slab alone, for up to three pairs of endings. The values are those of the pair with the highest work of separation less the cost of its two cuts, which is the potential's less what the bare slabs gain in DFT. Band edges are those of the unstrained bulk crystals in HSE06, plus any spin–orbit shift from r²SCAN in VASP, lined up by the atoms' potentials in each slab's middle, and followed to the interface along any field there.", "check_against_measurements": {"summary": "The barriers were compared with published measurements on 249 pairs, whatever face was measured and with a pair's two barriers related by its measured gap, and were 0.45 eV off for electrons and 0.53 for holes (root mean square), with the largest misses on wide gaps. Their differences between two substrates under one metal beat predicting none, though for electrons only narrowly without the gaps of over 5 eV, but those between two metals on one substrate didn't: they were 0.44 eV off against 0.38, though 70% of those measured at 0.2 eV or more had the right sign. The works were compared with those of 62 pairs, mostly from liquid drops on ceramics or glass and then raised by 28% (the median by which the solid metals' calculated surface energies exceed their liquids' measured surface tensions), and were 0.76 J/m² too high on average, most of all on nitrides, SiC and diamond, and their differences were worse than predicting none (1.04 against 0.54 J/m²). The dipole is unchecked. Where two metals' barriers were calculated to differ by 0.65 eV or more, the measured difference was typically a third of that, so a ranking of metals is the calculation's, and may not hold in real contacts. The 25 electron barriers that were calculated at 0.6 eV or less, with 1.5 eV or more for holes, were 0.5 eV too low on average. About a fifth of the library was added after this comparison: most of its magnets, ordered alloys and semimetals, every crystal of over 24 atoms, and those with Pr, Nd or a noble gas. Eleven electron barriers with those metals, seven of them Cr's, were then 0.77 eV off, or 0.43 without Cr on BN, which was 2.2 eV too low. Three more were stopped unfinished.", "properties": {"electron barrier": {"bar": "missed, with an error in a change of substrate of 0.63 eV, against a bar of 0.40 and 1.31 for predicting no change", "least_change_taken_as_resolved": "0.65 eV"}, "hole barrier": {"bar": "missed, with an error in a change of substrate of 0.80 eV, against a bar of 0.40 and 1.71 for predicting no change", "least_change_taken_as_resolved": "0.8 eV"}}, "failed": {"a barrier's change between two metals on one substrate": "an error of 0.44 eV, against a bar of 0.40 and 0.38 for predicting no change", "work of separation": "an error in a change of 1.04 J/m², against a bar of 0.45 and 0.54 for predicting no change"}}, "known_limit": "Against measurements of liquid metals on crystals with a gap, this method's works of separation did worse than predicting no change. They are those of ideal, clean faces, and can be many times the measured ones, above all on diamond, SiC and nitrides. Our DFT code often warns that a k-mesh, which is shifted off Γ, lacks the crystal's symmetry. For 107 bulk crystals with that warning, the HSE06 gaps were within 0.1 eV of VASP's. Its effect on the slabs is untested.", "warnings": ["Cr₂AlC is taken to have no magnetic order, and so has no spin here, whether or not r²SCAN would give it a moment.", "Nothing tests how far the two crystals would react in time, or whether this interface could be grown. Other faces, endings or oxygen contents can give very different values."], "caution": "Some of these results are doubtful; see the notes after them.", "substrate": {"formula": "SrZrN2", "space_group": "R-3m", "lattice_lengths_A": [3.37, 3.37, 17.731], "face": "(10-14)", "cells_in_the_ending": 1, "outer_planes_before_relaxing": "SrZrN, N at 0.3 Å, SrZrN at 2.5 Å, N at 2.8 Å", "on_the_relaxed_bare_face": "each element's outermost atom lies at a depth of 0.0 Å for Sr, 0.2 Å for N and 0.4 Å for Zr", "hse06_gap_eV": 1.15, "r2scan_rvv10_gap_without_spin_orbit_coupling_eV": 0.6, "spin_orbit_coupling_included": true, "bare_ionisation_energy_eV": 3.5, "bare_electron_affinity_eV": 2.35}, "film": {"formula": "Cr2AlC", "space_group": "P6_3/mmc", "lattice_lengths_A": [2.824, 2.824, 12.603], "face": "(0001)", "cells_in_the_ending": 1, "outer_planes_before_relaxing": "Cr, C at 1.1 Å, Cr at 2.1 Å", "on_the_relaxed_bare_face": "each element's outermost atom lies at a depth of 0.0 Å for Cr, 1.0 Å for C and 4.1 Å for Al", "note": "The lattice lengths are the unstrained crystal's, and the bare levels the strained film's.", "bare_work_function_eV": 4.68}, "fit": "10 cells of Cr₂AlC(0001) on 3 of SrZrN₂(10-14), with [5-4-10] along [3-2-1-1], in 71.5 Å² and 200 atoms; the film is strained by +5.0% and −1.4% in the plane and −1.4% along its normal", "values": {"electron_barrier_eV": -0.27, "hole_barrier_eV": 1.42, "work_of_separation_J_per_m2": 2.24, "shortest_distance_across_A": 1.98, "interface_dipole_eV": 2.6}, "standard_errors": {"electron_barrier_eV": 0.27, "hole_barrier_eV": 0.27, "interface_dipole_eV": 0.27}, "definitions": {"electron_barrier_eV": "The substrate's conduction edge less the Fermi level.", "hole_barrier_eV": "The Fermi level less the substrate's valence edge.", "work_of_separation_J_per_m2": "The energy to part the interface into two relaxed slabs, with the film still strained.", "shortest_distance_across_A": "The shortest distance between an atom of the substrate and one of the film.", "interface_dipole_eV": "How far joining raises the film's levels against the substrate's, from where a common vacuum level puts them.", "standard_errors": "Rough allowances for tied endings, a field in a slab, charge in r²SCAN's bands or a semimetal's gap on the k-mesh. They aren't statistical, and leave out the method's own error."}, "search": ["the learned potential PET-MAD, with D3's dispersion, relaxed 32 placings of 2 pairs of endings, and has a work of separation of 2.30 J/m² for this one", "SrZrN₂ ends, before relaxing and in one cell of its face, in SrZrN, N at 0.3 Å, SrZrN at 2.5 Å, N at 2.8 Å", "Cr₂AlC ends, before relaxing and in one cell of its face, in Cr, C at 1.1 Å, Cr at 2.1 Å"], "other_endings": ["in the same DFT with Cr₂AlC ending in Al, Cr at 2.1 Å, which ranks 1.09 J/m² behind: electron barrier −0.06 eV, hole barrier 1.20 eV, dipole +2.27 eV and work of separation 1.13 J/m², with a bare work function of 4.57 eV for Cr₂AlC and Al–N nearest across (its joined cell's furthest atom, of Al, moved 1.63 Å; less sure, for charge in r²SCAN's own bands, a negative barrier, a rearranged joined cell and the start of a reaction or of mixing)"], "bonding": "shortest distance across 1.98 Å (Cr–N, the film's atom first); contacts within 1.17 times their covalent radii and 0.7 Å of both atoms' shortest: Cr–N 12.6 per nm² at 1.98–2.33 Å, Cr–Zr 2.8 per nm² at 2.58–2.74 Å, Cr–Sr 2.8 per nm² at 2.60–2.73 Å, C–Sr 2.8 per nm² at 3.00–3.08 Å", "structure": {"cell_A": [[3.37, 7.076, 0.0], [-6.739, 7.076, 0.0], [0.0, 0.0, 48.0]], "symbols": "N Sr Zr N N Sr Zr N N Sr Zr N N Sr Zr N N Sr Zr N N Sr Zr N N Sr Zr N N Sr Zr N N Sr Zr N N Sr Zr N N Sr Zr N N Sr Zr N N Sr Zr N N Sr Zr N N Sr Zr N N Sr Zr N N Sr Zr N N Sr Zr N N Sr Zr N N Sr Zr N N Sr Zr N N Sr Zr N N Sr Zr N N Sr Zr N N Sr Zr N N Sr Zr N N Sr Zr N N Sr Zr N N Sr Zr N N Sr Zr N Al Cr C Cr Al Cr C Cr Al Cr C Cr Al Cr C Cr Al Cr C Cr Al Cr C Cr Al Cr C Cr Al Cr C Cr Al Cr C Cr Al Cr C Cr Al Cr C Cr Al Cr C Cr Al Cr C Cr Al Cr C Cr Al Cr C Cr Al Cr C Cr Al Cr C Cr Al Cr C Cr Al Cr C Cr Al Cr C Cr", "substrate_atoms": 120, "positions_from_the_learned_potential_A": [[-0.01, 8.83, 6.8], [-5.05, 6.74, 6.58], [-1.68, 10.27, 7.01], [-3.38, 4.77, 7.02], [-1.69, 10.39, 9.09], [0.0, 8.35, 9.25], [-3.37, 4.92, 9.21], [-5.06, 6.38, 9.37], [-3.37, 4.93, 11.5], [-1.68, 10.0, 11.67], [-5.05, 6.46, 11.67], [-0.0, 7.98, 11.83], [-5.05, 6.54, 13.94], [-3.37, 4.52, 14.1], [-0.0, 8.06, 14.1], [-1.68, 9.59, 14.26], [-0.0, 8.14, 16.38], [-5.05, 6.13, 16.54], [-1.68, 9.67, 16.54], [-3.37, 4.11, 16.7], [-1.68, 9.75, 18.82], [-0.0, 7.73, 18.98], [-3.37, 4.2, 18.98], [-5.05, 5.72, 19.14], [-3.37, 4.28, 21.25], [-1.68, 9.34, 21.42], [-5.05, 5.8, 21.42], [-0.0, 7.32, 21.58], [-5.05, 5.88, 23.69], [-3.37, 3.87, 23.85], [-0.0, 7.4, 23.85], [-1.68, 8.93, 24.01], [-0.02, 7.48, 26.12], [-5.04, 5.47, 26.28], [-1.69, 9.01, 26.27], [0.02, 10.55, 26.44], [-1.67, 9.12, 28.61], [-3.41, 7.17, 28.77], [-3.31, 10.67, 28.62], [-1.74, 12.16, 28.77], [-3.38, 8.83, 6.8], [1.68, 6.74, 6.58], [-5.05, 10.27, 7.01], [-3.38, 11.84, 7.02], [-5.06, 10.39, 9.09], [-3.37, 8.35, 9.25], [-3.37, 12.0, 9.21], [1.68, 6.38, 9.37], [-3.37, 12.01, 11.5], [-5.05, 10.0, 11.67], [1.68, 6.46, 11.67], [-3.37, 7.98, 11.83], [1.68, 6.54, 13.94], [-3.37, 11.6, 14.1], [-3.37, 8.06, 14.1], [-5.05, 9.59, 14.26], [-3.37, 8.14, 16.38], [1.68, 6.13, 16.54], [-5.05, 9.67, 16.54], [-3.37, 11.19, 16.7], [-5.05, 9.75, 18.82], [-3.37, 7.73, 18.98], [-3.37, 11.27, 18.98], [1.68, 5.72, 19.14], [-3.37, 11.35, 21.25], [-5.05, 9.34, 21.42], [1.68, 5.8, 21.42], [-3.37, 7.32, 21.58], [1.68, 5.88, 23.69], [-3.37, 10.94, 23.85], [-3.37, 7.4, 23.85], [-5.05, 8.93, 24.01], [-3.38, 7.48, 26.15], [1.69, 5.47, 26.27], [-5.05, 8.98, 26.12], [-3.4, 10.5, 26.42], [-5.07, 9.1, 29.14], [3.34, 7.08, 28.61], [0.13, 3.45, 28.69], [1.67, 5.13, 28.78], [-0.01, 1.75, 6.8], [-1.68, 6.74, 6.58], [-1.68, 3.19, 7.01], [-0.01, 4.77, 7.02], [-1.69, 3.31, 9.09], [0.0, 1.27, 9.25], [-0.0, 4.92, 9.21], [-1.69, 6.38, 9.37], [-0.0, 4.93, 11.5], [-1.68, 2.92, 11.67], [-1.68, 6.46, 11.67], [-0.0, 0.91, 11.83], [-1.68, 6.54, 13.94], [-0.0, 4.52, 14.1], [-0.0, 0.99, 14.1], [-1.68, 2.51, 14.26], [-0.0, 1.07, 16.38], [-1.68, 6.13, 16.54], [-1.68, 2.59, 16.54], [-0.0, 4.11, 16.7], [-1.68, 2.67, 18.82], [-0.0, 0.66, 18.98], [-0.0, 4.2, 18.98], [-1.68, 5.72, 19.14], [-0.0, 4.28, 21.25], [-1.68, 2.26, 21.42], [-1.68, 5.8, 21.42], [-0.0, 0.25, 21.58], [-1.68, 5.88, 23.69], [-0.0, 3.87, 23.85], [-0.0, 0.33, 23.85], [-1.68, 1.85, 24.01], [0.04, 0.43, 26.1], [-1.68, 5.5, 26.25], [-1.7, 1.95, 26.3], [0.02, 3.45, 26.47], [-1.75, 1.99, 28.62], [-0.02, 7.11, 28.66], [-0.07, 10.54, 28.68], [-1.4, 4.88, 29.66], [-1.7, 3.16, 41.42], [-0.13, 3.63, 39.27], [-1.25, 4.82, 38.24], [-1.7, 3.18, 37.17], [-0.15, 3.7, 35.11], [-1.83, 3.02, 33.1], [-1.23, 4.79, 32.54], [-0.3, 3.81, 31.21], [2.34, 7.4, 41.42], [-6.2, 7.88, 39.27], [-0.58, 1.99, 38.24], [2.34, 7.43, 37.17], [-6.25, 7.89, 35.1], [2.32, 7.34, 32.73], [-0.56, 2.02, 31.99], [-5.93, 8.17, 30.97], [0.32, 5.28, 41.42], [1.89, 5.76, 39.27], [0.77, 6.94, 38.24], [0.32, 5.31, 37.17], [1.97, 5.82, 35.08], [0.49, 5.52, 33.02], [0.79, 7.0, 31.5], [1.79, 5.49, 30.69], [-5.07, 6.69, 41.42], [-3.5, 7.17, 39.27], [-4.62, 8.36, 38.24], [-5.07, 6.72, 37.17], [-3.55, 7.26, 35.13], [-5.28, 6.59, 33.02], [-4.6, 8.34, 32.35], [-3.51, 7.16, 31.37], [-3.72, 11.65, 41.42], [-2.15, 12.13, 39.27], [-3.27, 13.31, 38.24], [-3.72, 11.67, 37.17], [-2.16, 12.12, 35.09], [-3.65, 11.74, 32.83], [-3.27, 13.33, 31.54], [-1.94, 12.16, 30.73], [0.99, 2.45, 41.42], [-4.17, 10.0, 39.27], [1.44, 4.11, 38.24], [0.99, 2.48, 37.17], [-4.14, 10.1, 35.1], [0.97, 2.52, 33.15], [1.43, 4.11, 32.01], [-4.32, 9.81, 30.99], [-1.03, 10.94, 41.42], [-2.83, 4.34, 39.27], [-3.95, 5.53, 38.24], [-1.03, 10.97, 37.17], [-2.88, 4.32, 35.13], [-1.07, 10.88, 32.93], [-3.97, 5.48, 32.13], [-2.64, 4.48, 31.14], [-3.05, 8.82, 41.42], [-1.48, 9.29, 39.27], [-2.6, 10.48, 38.24], [-3.05, 8.84, 37.17], [-1.43, 9.33, 35.1], [-2.93, 9.01, 33.04], [-2.6, 10.52, 31.72], [-1.56, 9.22, 30.73], [-0.35, 8.11, 41.42], [1.22, 8.59, 39.27], [0.1, 9.77, 38.24], [-0.35, 8.14, 37.17], [1.22, 8.55, 35.09], [-0.22, 8.14, 32.81], [0.08, 9.78, 31.76], [1.4, 8.86, 30.68], [-2.38, 5.99, 41.42], [-0.8, 6.46, 39.27], [-1.93, 7.65, 38.24], [-2.38, 6.01, 37.17], [-0.74, 6.57, 35.12], [-2.4, 6.06, 33.24], [-1.88, 7.7, 32.03], [-1.01, 6.2, 31.14]], "relaxed_positions_A": [[-0.01, 8.83, 6.8], [-5.05, 6.74, 6.58], [-1.68, 10.27, 7.01], [-3.38, 4.77, 7.02], [-1.69, 10.39, 9.09], [0.0, 8.35, 9.25], [-3.37, 4.92, 9.21], [-5.06, 6.38, 9.37], [-3.37, 4.93, 11.5], [-1.68, 10.0, 11.67], [-5.05, 6.46, 11.67], [0.0, 7.98, 11.83], [-5.05, 6.54, 13.94], [-3.37, 4.52, 14.1], [0.0, 8.06, 14.1], [-1.68, 9.59, 14.26], [0.0, 8.14, 16.38], [-5.05, 6.13, 16.54], [-1.68, 9.67, 16.54], [-3.37, 4.11, 16.7], [-1.68, 9.75, 18.82], [0.0, 7.73, 18.98], [-3.37, 4.2, 18.98], [-5.05, 5.72, 19.14], [-3.37, 4.28, 21.25], [-1.68, 9.34, 21.42], [-5.05, 5.8, 21.42], [0.0, 7.32, 21.58], [-5.05, 5.88, 23.69], [-3.37, 3.87, 23.85], [0.0, 7.4, 23.85], [-1.68, 8.93, 24.01], [-0.03, 7.49, 26.13], [-5.05, 5.48, 26.28], [-1.68, 9.0, 26.26], [0.02, 10.56, 26.45], [-1.67, 9.14, 28.61], [-3.41, 7.21, 28.76], [-3.34, 10.69, 28.6], [-1.73, 12.13, 28.78], [-3.38, 8.83, 6.8], [1.68, 6.74, 6.58], [-5.05, 10.27, 7.01], [-3.38, 11.84, 7.02], [-5.06, 10.39, 9.09], [-3.37, 8.35, 9.25], [-3.37, 12.0, 9.21], [1.68, 6.38, 9.37], [-3.37, 12.01, 11.5], [-5.05, 10.0, 11.67], [1.68, 6.46, 11.67], [-3.37, 7.98, 11.83], [1.68, 6.54, 13.94], [-3.37, 11.6, 14.1], [-3.37, 8.06, 14.1], [-5.05, 9.59, 14.26], [-3.37, 8.14, 16.38], [1.68, 6.13, 16.54], [-5.05, 9.67, 16.54], [-3.37, 11.19, 16.7], [-5.05, 9.75, 18.82], [-3.37, 7.73, 18.98], [-3.37, 11.27, 18.98], [1.68, 5.72, 19.14], [-3.37, 11.35, 21.25], [-5.05, 9.34, 21.42], [1.68, 5.8, 21.42], [-3.37, 7.32, 21.58], [1.68, 5.88, 23.69], [-3.37, 10.94, 23.85], [-3.37, 7.4, 23.85], [-5.05, 8.93, 24.01], [-3.38, 7.49, 26.16], [1.68, 5.47, 26.28], [-5.06, 8.98, 26.13], [-3.4, 10.51, 26.43], [-5.03, 9.13, 29.1], [3.33, 7.1, 28.64], [0.13, 3.45, 28.71], [1.68, 5.13, 28.78], [-0.01, 1.75, 6.8], [-1.68, 6.74, 6.58], [-1.68, 3.19, 7.01], [-0.01, 4.77, 7.02], [-1.69, 3.31, 9.09], [0.0, 1.27, 9.25], [-0.0, 4.92, 9.21], [-1.69, 6.38, 9.37], [0.0, 4.93, 11.5], [-1.68, 2.92, 11.67], [-1.68, 6.46, 11.67], [0.0, 0.91, 11.83], [-1.68, 6.54, 13.94], [0.0, 4.52, 14.1], [0.0, 0.99, 14.1], [-1.68, 2.51, 14.26], [0.0, 1.07, 16.38], [-1.68, 6.13, 16.54], [-1.68, 2.59, 16.54], [0.0, 4.11, 16.7], [-1.68, 2.67, 18.82], [0.0, 0.66, 18.98], [0.0, 4.2, 18.98], [-1.68, 5.72, 19.14], [0.0, 4.28, 21.25], [-1.68, 2.26, 21.42], [-1.68, 5.8, 21.42], [0.0, 0.25, 21.58], [-1.68, 5.88, 23.69], [0.0, 3.87, 23.85], [0.0, 0.33, 23.85], [-1.68, 1.85, 24.01], [0.04, 0.44, 26.11], [-1.67, 5.51, 26.25], [-1.69, 1.95, 26.32], [0.02, 3.44, 26.49], [-1.75, 2.0, 28.6], [-0.03, 7.14, 28.68], [-0.09, 10.55, 28.67], [-1.38, 4.88, 29.7], [-1.7, 3.17, 41.42], [-0.13, 3.65, 39.28], [-1.25, 4.84, 38.24], [-1.7, 3.2, 37.18], [-0.15, 3.75, 35.13], [-1.84, 3.02, 33.12], [-1.23, 4.8, 32.52], [-0.26, 3.79, 31.24], [2.35, 7.42, 41.42], [-6.19, 7.89, 39.28], [-0.57, 2.01, 38.24], [2.35, 7.44, 37.18], [-6.26, 7.91, 35.13], [2.33, 7.36, 32.79], [-0.56, 2.03, 32.04], [-5.95, 8.16, 31.01], [0.32, 5.29, 41.42], [1.9, 5.77, 39.28], [0.77, 6.96, 38.24], [0.32, 5.32, 37.18], [1.99, 5.85, 35.1], [0.49, 5.5, 33.08], [0.79, 7.01, 31.57], [1.79, 5.53, 30.77], [-5.07, 6.71, 41.42], [-3.5, 7.19, 39.28], [-4.62, 8.37, 38.24], [-5.07, 6.74, 37.18], [-3.58, 7.32, 35.15], [-5.27, 6.6, 33.04], [-4.58, 8.35, 32.31], [-3.47, 7.15, 31.36], [-3.72, 11.66, 41.42], [-2.15, 12.14, 39.28], [-3.27, 13.33, 38.24], [-3.72, 11.69, 37.18], [-2.13, 12.15, 35.12], [-3.67, 11.73, 32.89], [-3.28, 13.33, 31.59], [-1.97, 12.16, 30.8], [1.0, 2.46, 41.42], [-4.17, 10.02, 39.28], [1.45, 4.13, 38.24], [1.0, 2.49, 37.18], [-4.12, 10.15, 35.12], [1.0, 2.49, 33.19], [1.44, 4.12, 32.05], [-4.31, 9.85, 31.03], [-1.02, 10.95, 41.42], [-2.82, 4.36, 39.28], [-3.94, 5.54, 38.24], [-1.02, 10.98, 37.18], [-2.89, 4.32, 35.16], [-1.08, 10.89, 32.96], [-3.98, 5.49, 32.14], [-2.64, 4.49, 31.18], [-3.04, 8.83, 41.42], [-1.47, 9.31, 39.28], [-2.6, 10.5, 38.24], [-3.05, 8.86, 37.18], [-1.4, 9.34, 35.12], [-2.92, 9.01, 33.08], [-2.6, 10.51, 31.77], [-1.56, 9.22, 30.79], [-0.35, 8.12, 41.42], [1.22, 8.6, 39.28], [0.1, 9.79, 38.24], [-0.35, 8.15, 37.18], [1.22, 8.55, 35.11], [-0.23, 8.15, 32.86], [0.08, 9.78, 31.79], [1.39, 8.84, 30.74], [-2.37, 6.0, 41.42], [-0.8, 6.48, 39.28], [-1.92, 7.67, 38.24], [-2.37, 6.03, 37.18], [-0.74, 6.61, 35.15], [-2.41, 6.02, 33.31], [-1.88, 7.7, 32.09], [-0.99, 6.22, 31.18]], "largest_force_eV_per_A": 0.051}, "notes_on_the_results": {"warnings": ["The Fermi level has reached r²SCAN's own conduction band, whose carriers hold it back, so the barriers are less sure. The edges are read just behind the relaxed atoms.", "A negative barrier's size isn't reliable, since the edges were corrected after the charge had settled, and the k-mesh misses the band's extremum. It means that there is little or no barrier, and that the other is about the gap."]}, "run_times": ["structure search with the learned potential PET-MAD and D3 (200 atoms): 290 s on 16 vCPUs (AMD EPYC).", "r²SCAN+rVV10 potentials and edges of a bulk crystal in our DFT code (4 atoms): 5 s on 16 vCPUs (AMD EPYC).", "HSE06 band edges of a bulk crystal in our DFT code (4 atoms): 13 s on 16 vCPUs (AMD EPYC).", "r²SCAN+rVV10 relaxation of a slab in our DFT code, 5 runs (80 to 200 atoms): 34 to 1,351 s each on 16 vCPUs (AMD EPYC).", "r²SCAN+rVV10 single point of a slab in our DFT code, 5 runs (80 to 200 atoms): 36 to 722 s each on 16 vCPUs (AMD EPYC, Intel Xeon)."]}